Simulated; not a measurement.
{"material": "Cmcm Ta₃N₅(110) on Pmc2₁ AlGaN₂(100) [wurtzite (11-20)]", "family": "junctions of semiconductors and insulators", "design": {"substrate": "AlGaN2", "film": "Ta3N5", "fit": 1}, "method": "One abrupt interface between two stoichiometric slabs in vacuum, at 0 K, with the film strained to the substrate. Indices are on the axes of each space group's standard setting. Each crystal was relaxed beforehand in r²SCAN+rVV10 in VASP. The learned potential PET-MAD ranked its faces and endings, and with D3 chose the arrangement, and but for magnetic metals and some other magnets set the film's thinning and inner displacements and each slab's far face, which DFT holds as they are. r²SCAN+rVV10 in our DFT code (PAW, 480 eV, dipole correction) relaxed up to 6 Å on each side of the interface, and the same atoms of each slab alone, for up to three pairs of endings. The values are those of the pair with the highest work of separation less the cost of its two cuts, which is the potential's less what the bare slabs gain in DFT. Band edges are those of the unstrained bulk crystals in HSE06, plus any spin–orbit shift from r²SCAN in VASP, lined up by the atoms' potentials in each slab's middle, and followed to the interface along any field there.", "check_against_measurements": {"summary": "The valence offsets were compared with published measurements on 103 pairs, whatever face was measured, and the conduction offsets on 40, many of them derived from measured gaps. They were 0.91 and 0.93 eV off (root mean square). Half of the valence offsets were within 0.38 eV, but 19 missed by over 1 eV, and the worst by 3.9 eV. Sorted afterwards, those with a face that is said to be made neutral by a partly filled plane, or with a warning of a field, did no better than predicting no change, and those with a gap of over 6 eV were about 1.2 eV off. The work and the dipole are unchecked. About a fifth of the library was added after this comparison: most of its magnets, ordered alloys and semimetals, every crystal of over 24 atoms, and those with Pr, Nd or a noble gas.", "properties": {"valence offset": {"bar": "missed, with a mean error in a change of 0.92 eV, against a bar of 0.35 and 1.76 for predicting no change", "least_change_taken_as_resolved": "0.95 eV"}, "conduction offset": {"bar": "missed, with a mean error in a change of 0.70 eV, against a bar of 0.35 and 1.42 for predicting no change", "least_change_taken_as_resolved": "0.95 eV"}}}, "known_limit": "Our DFT code often warns that a k-mesh, which is shifted off Γ, lacks the crystal's symmetry. For 107 bulk crystals with that warning, the HSE06 gaps were within 0.1 eV of VASP's. Its effect on the slabs is untested.", "warnings": ["Under this face, AlGaN₂'s ordered cell has planes with unlike shares of Ga and Al, where a random alloy's are alike. So its bare levels and the values belong to this ordering and ending, and needn't be the alloy's.", "AlGaN₂ is a small ordered cell, which stands for a crystal whose mixed atoms are usually disordered. Its gap and band edges may differ from a random one's by a few tenths of an eV.", "Nothing tests how far the two crystals would react in time, or whether this interface could be grown. Other faces, endings or oxygen contents can give very different values."], "substrate": {"formula": "AlGaN2", "space_group": "Pmc2_1", "lattice_lengths_A": [3.141, 5.435, 5.088], "face": "(100)", "cells_in_the_ending": 1, "outer_planes_before_relaxing": "Al₂N₂, Ga₂N₂ at 1.6 Å", "on_the_relaxed_bare_face": "each element's outermost atom lies at a depth of 0.0 Å for N, 0.2 Å for Al and 1.5 Å for Ga", "hse06_gap_eV": 4.39, "r2scan_rvv10_gap_without_spin_orbit_coupling_eV": 3.55, "spin_orbit_coupling_included": true, "bare_ionisation_energy_eV": 6.69, "bare_electron_affinity_eV": 2.3}, "film": {"formula": "Ta3N5", "space_group": "Cmcm", "lattice_lengths_A": [3.874, 10.24, 10.272], "face": "(110)", "cells_in_the_ending": 1, "outer_planes_before_relaxing": "N₃, Ta₃ at 0.6 Å, N₂ at 0.9 Å, N₂ at 1.3 Å", "on_the_relaxed_bare_face": "each element's outermost atom lies at a depth of 0.0 Å for N and 0.5 Å for Ta", "note": "The lattice lengths are the unstrained crystal's, and the bare levels the strained film's.", "hse06_gap_eV": 2.24, "r2scan_rvv10_gap_without_spin_orbit_coupling_eV": 1.58, "spin_orbit_coupling_included": true, "bare_ionisation_energy_eV": 6.21, "bare_electron_affinity_eV": 3.98}, "fit": "1 cell of Ta₃N₅(110) on 2 of AlGaN₂(100), with [1-10] along [010], in 55.3 Å² and 208 atoms; the film is strained by −0.7% and −0.9% in the plane and +0.9% along its normal", "values": {"valence_offset_eV": 0.21, "conduction_offset_eV": -1.94, "work_of_separation_J_per_m2": 2.01, "shortest_distance_across_A": 1.86, "interface_dipole_eV": -0.27, "alignment": "straddling (type I), with the lower conduction edge in Ta₃N₅ and the higher valence edge in Ta₃N₅"}, "standard_errors": {}, "definitions": {"valence_offset_eV": "The film's valence edge less the substrate's.", "conduction_offset_eV": "The film's conduction edge less the substrate's.", "work_of_separation_J_per_m2": "The energy to part the interface into two relaxed slabs, with the film still strained.", "shortest_distance_across_A": "The shortest distance between an atom of the substrate and one of the film.", "interface_dipole_eV": "How far joining raises the film's levels against the substrate's, from where a common vacuum level puts them."}, "search": ["the learned potential PET-MAD, with D3's dispersion, relaxed 32 placings of 2 pairs of endings, and has a work of separation of 2.06 J/m² for this one", "AlGaN₂ ends, before relaxing and in one cell of its face, in Al₂N₂, Ga₂N₂ at 1.6 Å", "Ta₃N₅ ends, before relaxing and in one cell of its face, in N₃, Ta₃ at 0.6 Å, N₂ at 0.9 Å, N₂ at 1.3 Å", "AlGaN₂'s indices are on its ordered cell's axes, and its (100) is the (11-20) face of its parent wurtzite"], "other_endings": ["in the same DFT with AlGaN₂ ending in Ga₂N₂, Al₂N₂ at 1.6 Å, which ranks 0.34 J/m² behind: valence offset +0.30 eV, conduction offset −1.86 eV, dipole −0.46 eV and work of separation 1.67 J/m², with a bare ionisation energy of 6.97 eV for AlGaN₂ and N–Ga nearest across (its joined cell's furthest atom, of N, moved 0.75 Å)"], "bonding": "shortest distance across 1.86 Å (N–Al, the film's atom first); contacts within 1.17 times their covalent radii and 0.7 Å of both atoms' shortest: N–Al 7.2 per nm² at 1.86–2.03 Å, Ta–N 5.4 per nm² at 2.17–2.27 Å", "structure": {"cell_A": [[0.0, 5.435, 0.0], [-10.175, 0.0, 0.0], [0.0, 0.0, 56.0]], "symbols": "Ga Ga N N Al Al N N Ga Ga N N Al Al N N Ga Ga N N Al Al N N Ga Ga N N Al Al N N Ga Ga N N Al Al N N Ga Ga N N Al Al N N Ga Ga N N Al Al N N Ga Ga N N Al Al N N Ga Ga N N Al Al N N Ga Ga N N Al Al N N Ga Ga N N Al Al N N Ga Ga N N Al Al N N N N N Ta Ta Ta N N N N Ta Ta Ta N N N N N N Ta Ta Ta N N N N Ta Ta Ta N N N N N N Ta Ta Ta N N N N Ta Ta Ta N N N N N N Ta Ta Ta N N N N Ta Ta Ta N N N N N N Ta Ta Ta N N N N Ta Ta Ta N N N N N N Ta Ta Ta N N N N Ta Ta Ta N N N N N N Ta Ta Ta N N N N Ta Ta Ta N N N", "substrate_atoms": 96, "positions_from_the_learned_potential_A": [[-0.12, 4.7, 6.79], [-2.66, 0.74, 6.79], [-1.93, 4.48, 6.62], [-4.47, 0.95, 6.62], [-2.54, 3.6, 8.12], [-10.17, 1.84, 8.12], [-4.43, 3.59, 8.15], [-1.88, 1.85, 8.15], [-0.0, 4.53, 9.75], [-2.55, 0.91, 9.75], [-1.97, 4.48, 9.72], [-4.51, 0.95, 9.72], [-2.55, 3.62, 11.3], [-0.0, 1.82, 11.3], [-4.44, 3.58, 11.3], [-1.89, 1.85, 11.3], [-0.0, 4.52, 12.87], [-2.55, 0.92, 12.87], [-1.96, 4.49, 12.87], [-4.51, 0.94, 12.87], [-2.54, 3.62, 14.44], [-0.0, 1.82, 14.44], [-4.43, 3.58, 14.44], [-1.89, 1.85, 14.44], [-0.0, 4.52, 16.01], [-2.55, 0.92, 16.01], [-1.96, 4.49, 16.01], [-4.51, 0.94, 16.01], [-2.54, 3.62, 17.58], [-0.0, 1.82, 17.58], [-4.43, 3.58, 17.58], [-1.89, 1.85, 17.58], [-0.0, 4.53, 19.15], [-2.54, 0.91, 19.16], [-1.96, 4.48, 19.18], [-4.5, 0.94, 19.13], [-2.52, 3.58, 20.77], [-10.16, 1.82, 20.71], [-4.4, 3.59, 20.69], [-1.88, 1.81, 20.75], [-10.14, 4.55, 22.36], [-2.54, 0.84, 22.31], [-1.96, 4.4, 22.47], [-4.47, 0.95, 22.23], [-2.76, 3.35, 23.91], [-10.13, 1.94, 23.76], [-4.6, 3.63, 23.8], [-1.84, 1.74, 23.87], [-5.21, 4.7, 6.79], [-7.75, 0.74, 6.79], [-7.02, 4.48, 6.62], [-9.56, 0.95, 6.62], [-7.63, 3.6, 8.12], [-5.08, 1.84, 8.12], [-9.52, 3.59, 8.15], [-6.97, 1.85, 8.15], [-5.09, 4.53, 9.75], [-7.63, 0.91, 9.75], [-7.05, 4.48, 9.72], [-9.6, 0.95, 9.72], [-7.63, 3.62, 11.3], [-5.09, 1.82, 11.3], [-9.53, 3.58, 11.3], [-6.98, 1.85, 11.3], [-5.09, 4.52, 12.87], [-7.63, 0.92, 12.87], [-7.05, 4.49, 12.87], [-9.6, 0.94, 12.87], [-7.63, 3.62, 14.44], [-5.09, 1.82, 14.44], [-9.52, 3.58, 14.44], [-6.98, 1.85, 14.44], [-5.09, 4.52, 16.01], [-7.63, 0.92, 16.01], [-7.05, 4.49, 16.01], [-9.6, 0.94, 16.01], [-7.63, 3.62, 17.58], [-5.09, 1.82, 17.58], [-9.52, 3.58, 17.58], [-6.98, 1.85, 17.58], [-5.08, 4.53, 19.13], [-7.63, 0.92, 19.14], [-7.04, 4.51, 19.12], [-9.59, 0.94, 19.14], [-7.65, 3.63, 20.67], [-5.09, 1.83, 20.69], [-9.55, 3.6, 20.74], [-6.98, 1.88, 20.68], [-5.11, 4.56, 22.2], [-7.6, 0.96, 22.32], [-7.03, 4.56, 22.15], [-9.57, 0.97, 22.27], [-7.44, 3.62, 23.68], [-5.11, 1.81, 23.78], [-9.33, 3.66, 23.88], [-6.91, 1.9, 23.78], [-5.2, 3.4, 49.38], [-8.79, 3.39, 49.38], [-1.91, 4.11, 49.08], [-7.0, 4.24, 48.86], [-0.0, 4.75, 48.66], [-3.82, 4.75, 48.66], [-5.71, 0.37, 48.55], [-8.29, 0.38, 48.58], [-3.25, 1.24, 48.17], [-0.57, 1.23, 48.15], [-8.92, 2.0, 47.89], [-5.07, 2.0, 47.89], [-1.91, 2.58, 47.6], [-7.0, 3.09, 47.34], [-3.71, 3.78, 47.07], [-0.11, 3.77, 47.07], [-5.2, 1.84, 45.77], [-8.79, 1.83, 45.76], [-1.91, 2.49, 45.51], [-7.0, 2.88, 45.31], [-10.14, 3.49, 45.08], [-3.84, 3.5, 45.08], [-5.67, 4.32, 44.72], [-8.32, 4.32, 44.73], [-3.23, 5.22, 44.45], [-0.57, 5.21, 44.42], [-8.92, 0.61, 44.12], [-5.07, 0.61, 44.12], [-1.91, 1.22, 43.89], [-7.0, 1.61, 43.74], [-3.7, 2.29, 43.48], [-0.12, 2.29, 43.49], [-5.2, 0.47, 42.09], [-8.78, 0.46, 42.09], [-1.91, 1.14, 41.83], [-6.99, 1.53, 41.69], [-10.16, 2.15, 41.46], [-3.83, 2.14, 41.46], [-5.67, 2.97, 41.13], [-8.32, 2.97, 41.15], [-3.23, 3.86, 40.79], [-0.57, 3.85, 40.76], [-8.92, 4.68, 40.46], [-5.07, 4.68, 40.47], [-1.91, 5.3, 40.24], [-7.0, 0.25, 40.09], [-3.7, 0.93, 39.83], [-0.12, 0.93, 39.83], [-5.2, 4.54, 38.43], [-8.78, 4.53, 38.43], [-1.91, 5.22, 38.18], [-6.99, 0.17, 38.03], [-10.16, 0.78, 37.8], [-3.83, 0.78, 37.8], [-5.67, 1.61, 37.48], [-8.32, 1.61, 37.5], [-3.23, 2.5, 37.13], [-0.57, 2.49, 37.1], [-8.92, 3.32, 36.8], [-5.07, 3.32, 36.81], [-1.91, 3.94, 36.58], [-7.0, 4.32, 36.43], [-3.7, 5.0, 36.17], [-0.12, 5.0, 36.17], [-5.2, 3.18, 34.78], [-8.78, 3.17, 34.78], [-1.91, 3.86, 34.52], [-6.99, 4.24, 34.37], [-10.16, 4.86, 34.14], [-3.83, 4.85, 34.14], [-5.67, 0.25, 33.82], [-8.32, 0.25, 33.84], [-3.23, 1.14, 33.47], [-0.57, 1.13, 33.45], [-8.92, 1.96, 33.15], [-5.07, 1.96, 33.15], [-1.91, 2.58, 32.92], [-7.0, 2.96, 32.77], [-3.7, 3.64, 32.51], [-0.12, 3.64, 32.52], [-5.2, 1.82, 31.12], [-8.78, 1.81, 31.12], [-1.91, 2.49, 30.86], [-6.99, 2.88, 30.71], [-10.16, 3.5, 30.49], [-3.83, 3.49, 30.48], [-5.66, 4.33, 30.17], [-8.33, 4.33, 30.22], [-3.23, 5.21, 29.81], [-0.58, 5.19, 29.77], [-8.93, 0.57, 29.46], [-5.06, 0.58, 29.43], [-1.93, 1.23, 29.29], [-6.98, 1.66, 29.1], [-3.68, 2.29, 28.84], [-0.13, 2.25, 28.89], [-5.29, 0.38, 27.44], [-8.64, 0.35, 27.5], [-1.96, 1.13, 27.19], [-7.0, 1.55, 27.18], [-10.15, 2.29, 26.89], [-3.85, 2.24, 26.77], [-5.61, 3.0, 26.69], [-8.35, 2.96, 26.68], [-3.09, 3.84, 25.86], [-0.65, 3.96, 26.27], [-8.95, 4.7, 25.78], [-5.16, 4.67, 25.68], [-1.89, 0.19, 25.56], [-7.03, 4.87, 25.16], [-4.0, 0.94, 25.19], [-10.11, 0.92, 25.33]], "relaxed_positions_A": [[-0.12, 4.7, 6.79], [-2.66, 0.74, 6.79], [-1.93, 4.48, 6.62], [-4.47, 0.95, 6.62], [-2.54, 3.6, 8.12], [-10.17, 1.84, 8.12], [-4.43, 3.59, 8.15], [-1.88, 1.85, 8.15], [-0.0, 4.53, 9.75], [-2.55, 0.91, 9.75], [-1.97, 4.48, 9.72], [-4.51, 0.95, 9.72], [-2.55, 3.62, 11.3], [-0.0, 1.82, 11.3], [-4.44, 3.58, 11.3], [-1.89, 1.85, 11.3], [-0.0, 4.52, 12.87], [-2.55, 0.92, 12.87], [-1.96, 4.49, 12.87], [-4.51, 0.94, 12.87], [-2.54, 3.62, 14.44], [-0.0, 1.82, 14.44], [-4.43, 3.58, 14.44], [-1.89, 1.85, 14.44], [-0.0, 4.52, 16.01], [-2.55, 0.92, 16.01], [-1.96, 4.49, 16.01], [-4.51, 0.94, 16.01], [-2.54, 3.62, 17.58], [-0.0, 1.82, 17.58], [-4.43, 3.58, 17.58], [-1.89, 1.85, 17.58], [-0.0, 4.52, 19.15], [-2.54, 0.91, 19.16], [-1.96, 4.48, 19.19], [-4.5, 0.94, 19.14], [-2.52, 3.58, 20.78], [-10.16, 1.82, 20.71], [-4.4, 3.58, 20.7], [-1.88, 1.81, 20.75], [-10.13, 4.55, 22.36], [-2.54, 0.84, 22.31], [-1.96, 4.39, 22.49], [-4.47, 0.94, 22.23], [-2.76, 3.34, 23.94], [-10.15, 1.94, 23.77], [-4.6, 3.64, 23.81], [-1.85, 1.72, 23.89], [-5.21, 4.7, 6.79], [-7.75, 0.74, 6.79], [-7.02, 4.48, 6.62], [-9.56, 0.95, 6.62], [-7.63, 3.6, 8.12], [-5.08, 1.84, 8.12], [-9.52, 3.59, 8.15], [-6.97, 1.85, 8.15], [-5.09, 4.53, 9.75], [-7.63, 0.91, 9.75], [-7.05, 4.48, 9.72], [-9.6, 0.95, 9.72], [-7.63, 3.62, 11.3], [-5.09, 1.82, 11.3], [-9.53, 3.58, 11.3], [-6.98, 1.85, 11.3], [-5.09, 4.52, 12.87], [-7.63, 0.92, 12.87], [-7.05, 4.49, 12.87], [-9.6, 0.94, 12.87], [-7.63, 3.62, 14.44], [-5.09, 1.82, 14.44], [-9.52, 3.58, 14.44], [-6.98, 1.85, 14.44], [-5.09, 4.52, 16.01], [-7.63, 0.92, 16.01], [-7.05, 4.49, 16.01], [-9.6, 0.94, 16.01], [-7.63, 3.62, 17.58], [-5.09, 1.82, 17.58], [-9.52, 3.58, 17.58], [-6.98, 1.85, 17.58], [-5.08, 4.52, 19.14], [-7.63, 0.92, 19.15], [-7.04, 4.5, 19.12], [-9.59, 0.94, 19.14], [-7.65, 3.63, 20.67], [-5.09, 1.83, 20.69], [-9.55, 3.6, 20.74], [-6.98, 1.88, 20.69], [-5.11, 4.55, 22.2], [-7.6, 0.96, 22.32], [-7.03, 4.56, 22.15], [-9.57, 0.97, 22.28], [-7.45, 3.6, 23.68], [-5.11, 1.81, 23.78], [-9.34, 3.66, 23.89], [-6.91, 1.89, 23.81], [-5.21, 3.4, 49.41], [-8.8, 3.39, 49.41], [-1.92, 4.11, 49.11], [-7.01, 4.24, 48.88], [-0.01, 4.75, 48.69], [-3.83, 4.75, 48.69], [-5.72, 0.37, 48.58], [-8.3, 0.37, 48.6], [-3.25, 1.24, 48.2], [-0.58, 1.23, 48.18], [-8.93, 2.0, 47.91], [-5.08, 2.0, 47.91], [-1.92, 2.58, 47.63], [-7.01, 3.09, 47.37], [-3.72, 3.78, 47.1], [-0.12, 3.77, 47.1], [-5.21, 1.84, 45.79], [-8.79, 1.83, 45.79], [-1.92, 2.49, 45.54], [-7.0, 2.87, 45.34], [-10.15, 3.49, 45.11], [-3.85, 3.49, 45.11], [-5.68, 4.32, 44.75], [-8.32, 4.32, 44.76], [-3.24, 5.22, 44.47], [-0.58, 5.21, 44.45], [-8.93, 0.6, 44.15], [-5.08, 0.61, 44.15], [-1.92, 1.22, 43.92], [-7.0, 1.61, 43.77], [-3.71, 2.29, 43.51], [-0.12, 2.29, 43.52], [-5.2, 0.47, 42.12], [-8.79, 0.46, 42.12], [-1.92, 1.14, 41.86], [-7.0, 1.53, 41.72], [-10.17, 2.14, 41.49], [-3.84, 2.14, 41.48], [-5.68, 2.97, 41.16], [-8.33, 2.97, 41.18], [-3.24, 3.86, 40.82], [-0.58, 3.85, 40.79], [-8.93, 4.68, 40.49], [-5.08, 4.68, 40.5], [-1.92, 5.29, 40.26], [-7.0, 0.24, 40.12], [-3.71, 0.92, 39.86], [-0.12, 0.93, 39.86], [-5.2, 4.54, 38.46], [-8.79, 4.53, 38.46], [-1.92, 5.21, 38.21], [-7.0, 0.16, 38.06], [-10.17, 0.78, 37.83], [-3.84, 0.78, 37.83], [-5.68, 1.6, 37.51], [-8.33, 1.61, 37.53], [-3.24, 2.5, 37.16], [-0.58, 2.48, 37.13], [-8.93, 3.32, 36.83], [-5.08, 3.32, 36.84], [-1.92, 3.93, 36.61], [-7.0, 4.32, 36.46], [-3.71, 5.0, 36.2], [-0.12, 5.0, 36.2], [-5.2, 3.18, 34.81], [-8.79, 3.17, 34.8], [-1.92, 3.85, 34.55], [-7.0, 4.24, 34.4], [-10.17, 4.86, 34.17], [-3.84, 4.85, 34.17], [-5.68, 0.24, 33.85], [-8.33, 0.25, 33.87], [-3.24, 1.13, 33.5], [-0.58, 1.12, 33.48], [-8.93, 1.95, 33.17], [-5.08, 1.96, 33.18], [-1.92, 2.57, 32.95], [-7.0, 2.96, 32.8], [-3.71, 3.64, 32.54], [-0.12, 3.64, 32.54], [-5.2, 1.82, 31.15], [-8.79, 1.81, 31.15], [-1.92, 2.49, 30.89], [-7.0, 2.88, 30.74], [-10.17, 3.49, 30.52], [-3.84, 3.49, 30.51], [-5.67, 4.33, 30.19], [-8.34, 4.32, 30.22], [-3.23, 5.2, 29.81], [-0.59, 5.19, 29.8], [-8.95, 0.57, 29.49], [-5.04, 0.58, 29.46], [-1.93, 1.23, 29.3], [-6.99, 1.65, 29.15], [-3.69, 2.28, 28.87], [-0.14, 2.25, 28.92], [-5.29, 0.43, 27.45], [-8.66, 0.41, 27.5], [-1.96, 1.14, 27.2], [-7.0, 1.57, 27.24], [-10.11, 2.28, 26.91], [-3.89, 2.25, 26.81], [-5.63, 3.06, 26.76], [-8.33, 3.02, 26.74], [-3.1, 3.83, 25.87], [-0.65, 3.93, 26.25], [-8.97, 4.68, 25.77], [-5.17, 4.65, 25.66], [-1.91, 0.21, 25.58], [-7.03, 4.82, 25.14], [-4.01, 0.96, 25.22], [-10.1, 0.93, 25.34]], "largest_force_eV_per_A": 0.025}, "run_times": ["structure search with the learned potential PET-MAD and D3 (208 atoms): 470 s on 16 vCPUs (AMD EPYC).", "r²SCAN+rVV10 potentials and edges of a bulk crystal in our DFT code, 2 runs (8 to 16 atoms): 5 to 6 s each on 16 vCPUs (AMD EPYC).", "HSE06 band edges of a bulk crystal in our DFT code, 2 runs (8 to 16 atoms): 7 to 13 s each on 16 vCPUs (AMD EPYC).", "r²SCAN+rVV10 relaxation of a slab in our DFT code, 5 runs (96 to 208 atoms): 53 to 713 s each on 16 vCPUs (AMD EPYC, Intel Xeon).", "r²SCAN+rVV10 single point of a slab in our DFT code, 5 runs (96 to 208 atoms): 21 to 202 s each on 16 vCPUs (AMD EPYC)."]}